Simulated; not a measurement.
{"formula": "La4In3Sn", "space_group": "Pmm2", "property": "orbital make-up of the electronic states", "method": {"name": "r²SCAN, with Löwdin's projections of the states", "program": "our DFT code", "known_error": "In our tests on 61 crystals, our DFT code and VASP agreed within 0.05 eV on a centre and 1 point on a share nine times in ten, but another choice of orbitals often changes a share by 10 to 60% of itself, and typically moves a centre by 0.1 eV, or by 0.3 for an early metal's d and 0.7 for a metal's p."}, "notes": ["Our DFT code projects the states on free atoms' orbitals, made orthogonal by Löwdin's method, and our own script averages over energy, so counts and shares are approximate.", "A shell's centre is the mean energy of the middle 80% of its filled states, over all its element's atoms, and its marks are the means around their 10% and 90% points. Its count includes its share of the bonds, so a formally empty shell has one too.", "Energies are from the Fermi level, and states are counted down to −12 eV, or −17 for La 5d, In 5s, In 5p, Sn 5s and Sn 5p. A shell may have gaps between its marks, so its centre is a mean and needn't be a level. Weight in a distant band can pull a mark far out, and the centre too.", "Densities of states are of both spins, and are converged to about 5%, except beside narrow peaks and in dips. Those at the Fermi level are averaged over about 0.1 eV, so beside a steep edge they take in its tail.", "The rest of the states lies in shells that aren't named, such as most elements' outer s, or in no orbital, as between the atoms. Most metals' empty p shells aren't projected on, so their neighbours' counts and shares take in part of that weight.", "The d shell of La is wide enough to take in part of the neighbours' states, so its weight in the filled states and at the Fermi level can be too high.", "The f shell of La is empty in the free atom, so its count is mixed in from other states, and its weight in the filled states and at the Fermi level depends much on the projection.", "These states are calculated without spin–orbit coupling, which would split In 5p and Sn 5p."], "caution": "The crystal's structure or ground state is in some doubt; see the notes after the results.", "structure": {"cell": {"a": 4.537, "b": 4.817, "c": 12.086}, "sites": [["La", "1a", 0, 0, 0], ["La", "1b", 0, 0.5, 0.4996], ["La", "1c", 0.5, 0, 0.2769], ["La", "1d", 0.5, 0.5, 0.7773], ["In", "1a", 0, 0, 0.7168], ["In", "1b", 0, 0.5, 0.2169], ["In", "1c", 0.5, 0, 0.5613], ["Sn", "1d", 0.5, 0.5, 0.0598]], "relaxed_in": "r²SCAN", "starting_structure": "a guess, made by putting other elements into another crystal's structure, and relaxing or resizing it with learned potentials"}, "values": {"filled_shells": {"La 5d": {"electrons_per_atom": 2.0, "centre_eV": -1.34, "lower_mark_eV": -5.0, "upper_mark_eV": -0.2}, "La 4f": {"electrons_per_atom": 0.1, "centre_eV": -0.96, "lower_mark_eV": -3.4, "upper_mark_eV": -0.2}, "In 5s": {"electrons_per_atom": 1.1, "centre_eV": -5.18, "lower_mark_eV": -7.1, "upper_mark_eV": -2.8}, "In 5p": {"electrons_per_atom": 2.2, "centre_eV": -1.35, "lower_mark_eV": -4.6, "upper_mark_eV": -0.3}, "Sn 5s": {"electrons_per_atom": 1.3, "centre_eV": -7.21, "lower_mark_eV": -8.1, "upper_mark_eV": -4.4}, "Sn 5p": {"electrons_per_atom": 2.9, "centre_eV": -1.88, "lower_mark_eV": -4.3, "upper_mark_eV": -0.8}}, "states_at_the_fermi_level_per_eV_per_atom": 0.61, "mean_states_per_eV_per_atom_in_ranges_from_the_fermi_level": {"−1.5 to 0 eV": 0.97, "−0.3 to 0 eV": 0.82, "0 to 0.3 eV": 0.58, "0 to 1.5 eV": 0.8}, "shares_at_the_fermi_level_percent": {"La 5d": 69, "In 5p": 19, "La 4f": 5, "Sn 5p": 2, "In 5s": 1, "the rest": 4}, "states_at_the_fermi_level_per_eV_per_atom_of_its_element": {"La 5d": 0.84, "La 4f": 0.057, "In 5s": 0.009, "In 5p": 0.32, "Sn 5s": 0.006, "Sn 5p": 0.11}}, "ground_state": {"method": "r²SCAN", "program": "our DFT code", "energy_above_hull_meV_per_atom": 16, "magnetic_order": "ferromagnetic", "kind_of_order_is_decided_in_this_method": false}, "notes_on_the_results": {"notes": ["Within 1.5 eV of the Fermi level the density of states, per eV and atom and averaged over about 0.1 eV, is highest (1.59) at the upper end of that range. Within 1.5 eV of the Fermi level it is lowest (0.59) at +0.05 eV.", "The remaining notes are on the crystal's structure and ground state.", "The magnetic order is undecided, since the lowest states are too close to rank with confidence. DFT often gives a metal weak moments that the real one lacks, so this one's may not be real."]}, "run_times": {"this_property": ["Our DFT code, r²SCAN single point with density of states (8 atoms, 192 k-points, 1,260-point k-mesh for the density of states, spin-polarised): 2.4 min on 16 vCPUs (AMD EPYC)."]}}